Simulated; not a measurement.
{"formula": "La6InGe2S14", "space_group": "P3", "property": "Bader charges", "method": {"name": "r²SCAN, with Bader's analysis of the density", "program": "our DFT code", "known_error": "In our tests on over 100 crystals, our DFT code's and VASP's mean charges of an element differed by 0.01 e in the median, and by about 0.3 e at most, in perchlorates, where our DFT code's match a calculation with all the electrons."}, "notes": ["Sites are numbered by element in the order of the structure's list, and are given only where an element's atoms differ by 0.05 e or more.", "A Bader charge is not an oxidation state: in a salt it's usually smaller, and in an alloy it also counts how the atoms share the space.", "Our own script averages the atoms' charges, and gives any maximum of the density on a bond between two like atoms of a non-metal or metalloid to those atoms.", "Electrons between the atoms, as in an electride, count as an atom's unless the density has a maximum there."], "caution": "The crystal's structure or ground state is in some doubt; see the notes after the results.", "values": {"mean_charges_e": {"La": 1.95, "In": 1.34, "Ge": 1.3, "S": -1.12}, "charges_of_unlike_sites_e": {"Ge1": 1.18, "Ge2": 1.42, "S1": -1.07, "S2": -1.06, "S3": -1.21, "S4": -1.05, "S5": -1.22, "S6": -1.03}, "mean_basin_volumes_Å3": {"La": 20.9, "In": 15.0, "Ge": 13.2, "S": 27.7}}, "structure": {"cell": {"a": 10.357, "c": 5.97}, "sites": [["La", "3d", 0.1343, 0.3678, 0], ["La", "3d", 0.3624, 0.2324, 0.4851], ["In", "1a", 0, 0, 0.7668], ["Ge", "1b", "1/3", "2/3", 0.4248], ["Ge", "1c", "2/3", "1/3", 0.902], ["S", "1b", "1/3", "2/3", 0.8075], ["S", "1c", "2/3", "1/3", 0.2707], ["S", "3d", 0.0906, 0.2472, 0.5286], ["S", "3d", 0.1004, 0.5834, 0.2665], ["S", "3d", 0.2474, 0.1585, 1.0004], ["S", "3d", 0.5225, 0.1081, 0.7548]], "relaxed_in": "r²SCAN", "starting_structure": "a guess, made by putting other elements into another crystal's structure, and relaxing or resizing it with learned potentials"}, "ground_state": {"method": "r²SCAN", "program": "our DFT code", "energy_above_hull_meV_per_atom": 42, "magnetic_order": "none"}, "notes_on_the_results": {"notes": ["The remaining notes are on the crystal's structure and ground state.", "The ground state's Fermi level lies about 0.2 eV above a gap of about 2.1 eV, with 1 electron between them for every 23 atoms. A functional without exact exchange, or a high symmetry, can spread out a carrier that the real crystal traps."]}, "run_times": {"this_property": ["Our DFT code, r²SCAN single point with Bader charges (23 atoms, 225 k-points): 47 s on 16 vCPUs (AMD EPYC)."]}}